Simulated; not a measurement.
{"formula": "ZrV6Sn6", "space_group": "P6/mmm", "property": "a calculation that gave no result", "of": {"calculation": "magnetocrystalline anisotropy", "settings": {"functional": "r2SCAN", "self-consistent": false}}, "method": {"name": "magnetocrystalline anisotropy, for the crystal as relaxed in r²SCAN", "program": "dft"}, "caution": "The crystal's structure or ground state is in some doubt; see the notes after the results.", "structure": {"cell": {"a": 5.461, "c": 9.196}, "sites": [["Zr", "1a", 0, 0, 0], ["V", "6i", 0.5, 0, 0.2469], ["Sn", "2c", "1/3", "2/3", 0], ["Sn", "2d", "1/3", "2/3", 0.5], ["Sn", "2e", 0, 0, 0.3279]], "relaxed_in": "r²SCAN", "starting_structure": "a guess, made by putting other elements into another crystal's structure, and relaxing or resizing it with learned potentials"}, "ground_state": {"method": "r²SCAN", "program": "dft", "energy_above_hull_meV_per_atom": 0, "magnetic_order": "ferrimagnetic"}, "notes_on_the_results": {"notes": ["The anisotropy is not settled, since the spins' response to spin–orbit coupling comes out unstable. An unstable response may be the method's fault, or the calculated collinear order may be no minimum.", "The remaining notes are on the crystal's structure and ground state.", "Only some starts reach its moments, and DFT often gives such a metal moments that the real one lacks, so this one's may not be real.", "In its magnetic order, a distortion strains the crystal by up to 0.3%, which is averaged out in the structure that is given."]}, "run_times": {"this_calculation": ["r²SCAN single point with force-theorem magnetic anisotropy, stopped by an error, 3 runs (13 atoms, 180 k-points, spin-polarised): 53 s to 3.2 min each on 16 vCPUs (AMD EPYC), summing to 5.2 min."]}}